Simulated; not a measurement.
{"material": "P6₃mc MoN(11-20) on P-3m1 GeSb₄Te₇(0001)", "family": "metals on semiconductors and insulators", "design": {"substrate": "GeSb4Te7", "film": "MoN", "fit": 1}, "method": "Our DFT code. r²SCAN+rVV10 with PAW at 480 eV and a dipole correction, on two stoichiometric slabs that meet at one interface, in vacuum. A metal's slab is about 12 Å thick, and another's about 18 to 22 Å, or less in the densest crystals. The learned potential PET-MAD, with D3, thins the strained film, relaxes each slab's far face, and searches the placings of a few stored endings. It moves a magnetic metal, and some other magnets, only as a whole, and those thin as a usual metal does. For up to three pairs of endings, DFT then relaxes up to 6 Å on each side of the interface, with the rest of the film rigid, and the same atoms of each slab alone. The values are those of the pair with the highest work of separation less the cost of its two cuts, which is the potential's less what the bare slabs gain in DFT. Band edges are the unstrained bulk crystals' in HSE06, plus spin–orbit shifts from r²SCAN in VASP where an element is as heavy as Cu (in a magnet, only with Se, Br, Te or I). They are lined up by the atoms' potentials in each slab's middle, and followed to the interface along any field there. Where a metal's carriers enter r²SCAN's own bands, they are read just behind the relaxed atoms. The crystals were relaxed once beforehand in VASP's r²SCAN+rVV10, and PET-MAD ranked their faces.", "check_against_measurements": {"summary": "The barriers were compared with published measurements on 249 pairs, whatever face was measured and with a pair's two barriers related by its measured gap, and were 0.45 eV off for electrons and 0.53 for holes (root mean square), with the largest misses on wide gaps. Their differences between two substrates under one metal beat predicting none, though for electrons only narrowly without the gaps of over 5 eV, but those between two metals on one substrate didn't: they were 0.44 eV off against 0.38, though 70% of those measured at 0.2 eV or more had the right sign. The works were compared with those of 62 pairs, mostly from liquid drops on ceramics or glass and then raised by 28% (the median by which the solid metals' calculated surface energies exceed their liquids' measured surface tensions), and were 0.76 J/m² too high on average, most of all on nitrides, SiC and diamond, and their differences were worse than predicting none (1.04 against 0.54 J/m²). The dipole is unchecked. Where two metals' barriers were calculated to differ by 0.65 eV or more, the measured difference was typically a third of that, so a ranking of metals is the calculation's, and may not hold in real contacts. The 25 electron barriers that were calculated at 0.6 eV or less, with 1.5 eV or more for holes, were 0.5 eV too low on average. About a fifth of the library was added after this comparison: most of its magnets, ordered alloys and semimetals, every crystal of over 24 atoms, and those with Pr, Nd or a noble gas. Eleven electron barriers with those metals, seven of them Cr's, were then 0.77 eV off, or 0.43 without Cr on BN, which was 2.2 eV too low. Three more were stopped unfinished.", "properties": {"electron barrier": {"bar": "missed, with an error in a change of substrate of 0.63 eV, against a bar of 0.40 and 1.31 for predicting no change", "least_change_taken_as_resolved": "0.65 eV"}, "hole barrier": {"bar": "missed, with an error in a change of substrate of 0.80 eV, against a bar of 0.40 and 1.71 for predicting no change", "least_change_taken_as_resolved": "0.8 eV"}}, "failed": {"a barrier's change between two metals on one substrate": "an error of 0.44 eV, against a bar of 0.40 and 0.38 for predicting no change", "work of separation": "an error in a change of 1.04 J/m², against a bar of 0.45 and 0.54 for predicting no change"}}, "known_limit": "Against measurements of liquid metals on crystals with a gap, this method's works of separation did worse than predicting no change. They are those of ideal, clean faces, and can be many times the measured ones, above all on diamond, SiC and nitrides.", "no_result": "The band edges of bulk GeSb₄Te₇ couldn't be calculated, so no DFT was run on the interface. The electrons did not reach self-consistency.", "run_times": ["structure search with the learned potential PET-MAD and D3 (244 atoms): 869 s on 16 vCPUs (AMD EPYC).", "r²SCAN+rVV10 potentials and edges of a bulk crystal in our DFT code (12 atoms): 17 s on 16 vCPUs (AMD EPYC).", "HSE06 band edges of a bulk crystal in our DFT code (12 atoms): 36 s on 16 vCPUs (AMD EPYC).", "a step, with no result: 393 s on 16 vCPUs (AMD EPYC)."]}